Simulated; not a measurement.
{"formula": "Sr2As6O11", "space_group": "P1", "property": "infrared spectrum", "method": {"name": "r²SCAN, from the harmonic vibrations at Γ and the Born charges", "program": "dft", "known_error": "In our tests of r²SCAN on 200 measured infrared and Raman lines of 41 crystals, half of the frequencies were within 1.6% and nine in ten within 7%, soft ones worst, but no intensity was compared with a measurement."}, "notes": ["By symmetry, the optical modes are 54A, seen in both Raman and infrared spectra.", "Only a few kinds of bond are examined in naming a mode's motion, so it may also stretch others.", "The lines are at their harmonic, transverse frequencies. Stability away from Γ wasn't calculated. Intensities are areas, averaged over directions and for a mole of the formula as it's written. A relative one has the largest as 100. Only the main shares of the kinetic energy are given.", "The remaining notes are on the crystal's structure and ground state.", "The gap in r²SCAN is typically 20 to 30% too narrow, by our tests."], "values": {"infrared_active_lines": 54, "strongest_line_cm-1": 560, "its_intensity_km_per_mol": 1306, "total_intensity_km_per_mol": 12158, "highest_polar_longitudinal_frequency_cm-1": 876, "lines": [{"frequency_cm-1": 51, "symmetry": "A", "relative_intensity": 1, "raman_active": true, "kinetic_energy": "As 50%, O 25%, Sr 25%"}, {"frequency_cm-1": 57, "symmetry": "A", "relative_intensity": 0, "raman_active": true, "kinetic_energy": "As 62%, O 29%"}, {"frequency_cm-1": 68, "symmetry": "A", "relative_intensity": 1, "raman_active": true, "kinetic_energy": "As 48%, O 30%, Sr 22%"}, {"frequency_cm-1": 75, "symmetry": "A", "relative_intensity": 4, "raman_active": true, "kinetic_energy": "As 44%, O 43%"}, {"frequency_cm-1": 89, "symmetry": "A", "relative_intensity": 4, "raman_active": true, "kinetic_energy": "Sr 57%, As 31%"}, {"frequency_cm-1": 93, "symmetry": "A", "relative_intensity": 1, "raman_active": true, "kinetic_energy": "Sr 54%, As 33%"}, {"frequency_cm-1": 95, "symmetry": "A", "relative_intensity": 16, "raman_active": true, "kinetic_energy": "As 40%, Sr 39%, O 21%"}, {"frequency_cm-1": 100, "symmetry": "A", "relative_intensity": 0, "raman_active": true, "kinetic_energy": "As 50%, Sr 29%, O 21%"}, {"frequency_cm-1": 107, "symmetry": "A", "relative_intensity": 1, "raman_active": true, "kinetic_energy": "As 62%, O 31%"}, {"frequency_cm-1": 112, "symmetry": "A", "relative_intensity": 5, "raman_active": true, "kinetic_energy": "As 38%, Sr 35%, O 27%"}, {"frequency_cm-1": 120, "symmetry": "A", "relative_intensity": 1, "raman_active": true, "kinetic_energy": "As 40%, O 36%, Sr 24%"}, {"frequency_cm-1": 125, "symmetry": "A", "relative_intensity": 2, "raman_active": true, "kinetic_energy": "O 37%, As 34%, Sr 28%"}, {"frequency_cm-1": 129, "symmetry": "A", "relative_intensity": 6, "raman_active": true, "kinetic_energy": "As 39%, O 31%, Sr 30%"}, {"frequency_cm-1": 139, "symmetry": "A", "relative_intensity": 1, "raman_active": true, "kinetic_energy": "O 54%, As 43%"}, {"frequency_cm-1": 144, "symmetry": "A", "relative_intensity": 1, "raman_active": true, "kinetic_energy": "As 41%, O 32%, Sr 27%"}, {"frequency_cm-1": 149, "symmetry": "A", "relative_intensity": 6, "raman_active": true, "kinetic_energy": "Sr 47%, As 32%, O 22%"}, {"frequency_cm-1": 159, "symmetry": "A", "relative_intensity": 4, "raman_active": true, "kinetic_energy": "As 51%, O 29%, Sr 20%"}, {"frequency_cm-1": 167, "symmetry": "A", "relative_intensity": 3, "raman_active": true, "kinetic_energy": "As 46%, O 42%"}, {"frequency_cm-1": 171, "symmetry": "A", "relative_intensity": 4, "raman_active": true, "kinetic_energy": "As 51%, O 44%"}, {"frequency_cm-1": 180, "symmetry": "A", "relative_intensity": 2, "raman_active": true, "kinetic_energy": "O 51%, As 38%"}, {"frequency_cm-1": 184, "symmetry": "A", "relative_intensity": 1, "raman_active": true, "kinetic_energy": "As 45%, O 35%, Sr 20%"}, {"frequency_cm-1": 195, "symmetry": "A", "relative_intensity": 3, "raman_active": true, "kinetic_energy": "As 55%, O 43%"}, {"frequency_cm-1": 208, "symmetry": "A", "relative_intensity": 2, "raman_active": true, "kinetic_energy": "O 55%, As 42%"}, {"frequency_cm-1": 212, "symmetry": "A", "relative_intensity": 0, "raman_active": true, "kinetic_energy": "O 64%, As 32%"}, {"frequency_cm-1": 240, "symmetry": "A", "relative_intensity": 22, "raman_active": true, "kinetic_energy": "O 57%, As 42%"}, {"frequency_cm-1": 248, "symmetry": "A", "relative_intensity": 18, "raman_active": true, "kinetic_energy": "O 73%, As 26%"}, {"frequency_cm-1": 278, "symmetry": "A", "relative_intensity": 2, "raman_active": true, "kinetic_energy": "O 73%, As 27%"}, {"frequency_cm-1": 284, "symmetry": "A", "relative_intensity": 12, "raman_active": true, "kinetic_energy": "O 73%, As 26%"}, {"frequency_cm-1": 291, "symmetry": "A", "relative_intensity": 19, "raman_active": true, "kinetic_energy": "O 60%, As 39%"}, {"frequency_cm-1": 309, "symmetry": "A", "relative_intensity": 10, "raman_active": true, "kinetic_energy": "O 62%, As 38%"}, {"frequency_cm-1": 310, "symmetry": "A", "relative_intensity": 52, "raman_active": true, "kinetic_energy": "O 74%, As 25%"}, {"frequency_cm-1": 318, "symmetry": "A", "relative_intensity": 16, "raman_active": true, "kinetic_energy": "O 85%, As 15%"}, {"frequency_cm-1": 347, "symmetry": "A", "relative_intensity": 4, "raman_active": true, "kinetic_energy": "O 61%, As 39%"}, {"frequency_cm-1": 355, "symmetry": "A", "relative_intensity": 20, "raman_active": true, "kinetic_energy": "O 78%, As 22%"}, {"frequency_cm-1": 364, "symmetry": "A", "relative_intensity": 10, "raman_active": true, "kinetic_energy": "O 83%, As 16%"}, {"frequency_cm-1": 375, "symmetry": "A", "relative_intensity": 13, "raman_active": true, "kinetic_energy": "O 93%"}, {"frequency_cm-1": 442, "symmetry": "A", "relative_intensity": 50, "raman_active": true, "kinetic_energy": "O 85%", "motion": "stretches As–O"}, {"frequency_cm-1": 462, "symmetry": "A", "relative_intensity": 49, "raman_active": true, "kinetic_energy": "O 86%", "motion": "stretches As–O"}, {"frequency_cm-1": 501, "symmetry": "A", "relative_intensity": 8, "raman_active": true, "kinetic_energy": "O 82%, As 18%", "motion": "stretches As–O"}, {"frequency_cm-1": 503, "symmetry": "A", "relative_intensity": 22, "raman_active": true, "kinetic_energy": "O 84%, As 16%", "motion": "stretches As–O"}, {"frequency_cm-1": 519, "symmetry": "A", "relative_intensity": 5, "raman_active": true, "kinetic_energy": "O 84%, As 16%", "motion": "stretches As–O"}, {"frequency_cm-1": 560, "symmetry": "A", "relative_intensity": 100, "raman_active": true, "kinetic_energy": "O 83%, As 17%", "motion": "stretches As–O"}, {"frequency_cm-1": 568, "symmetry": "A", "relative_intensity": 76, "raman_active": true, "kinetic_energy": "O 80%, As 20%", "motion": "stretches As–O"}, {"frequency_cm-1": 576, "symmetry": "A", "relative_intensity": 18, "raman_active": true, "kinetic_energy": "O 83%, As 17%", "motion": "stretches As–O"}, {"frequency_cm-1": 580, "symmetry": "A", "relative_intensity": 14, "raman_active": true, "kinetic_energy": "O 83%, As 17%", "motion": "stretches As–O"}, {"frequency_cm-1": 600, "symmetry": "A", "relative_intensity": 71, "raman_active": true, "kinetic_energy": "O 89%", "motion": "stretches As–O"}, {"frequency_cm-1": 638, "symmetry": "A", "relative_intensity": 61, "raman_active": true, "kinetic_energy": "O 87%", "motion": "stretches As–O"}, {"frequency_cm-1": 648, "symmetry": "A", "relative_intensity": 67, "raman_active": true, "kinetic_energy": "O 85%", "motion": "stretches As–O"}, {"frequency_cm-1": 735, "symmetry": "A", "relative_intensity": 14, "raman_active": true, "kinetic_energy": "O 90%", "motion": "stretches As–O"}, {"frequency_cm-1": 747, "symmetry": "A", "relative_intensity": 26, "raman_active": true, "kinetic_energy": "O 90%", "motion": "stretches As–O"}, {"frequency_cm-1": 808, "symmetry": "A", "relative_intensity": 29, "raman_active": true, "kinetic_energy": "O 87%", "motion": "stretches As–O"}, {"frequency_cm-1": 818, "symmetry": "A", "relative_intensity": 8, "raman_active": true, "kinetic_energy": "O 85%", "motion": "stretches As–O"}, {"frequency_cm-1": 846, "symmetry": "A", "relative_intensity": 15, "raman_active": true, "kinetic_energy": "O 85%, As 15%", "motion": "stretches As–O"}, {"frequency_cm-1": 858, "symmetry": "A", "relative_intensity": 30, "raman_active": true, "kinetic_energy": "O 85%, As 15%", "motion": "stretches As–O"}]}, "structure": {"cell": {"a": 5.206, "b": 6.895, "c": 8.998, "alpha": 70.06, "beta": 84.93, "gamma": 82.23}, "sites": [["Sr", "1a", 0, 0, 0], ["Sr", "1a", 0.4536, 0.6241, 0.8458], ["As", "1a", 0.0386, 0.9151, 0.5452], ["As", "1a", 0.4752, 0.7053, 0.3458], ["As", "1a", 0.4963, 0.1886, 0.2569], ["As", "1a", 0.5069, 0.1588, 0.7162], ["As", "1a", 0.9704, 0.4447, 0.1708], ["As", "1a", 0.979, 0.4305, 0.6253], ["O", "1a", 0.0127, 0.6357, 0.9973], ["O", "1a", 0.1131, 0.9737, 0.7042], ["O", "1a", 0.2036, 0.7481, 0.2474], ["O", "1a", 0.2275, 0.2472, 0.1308], ["O", "1a", 0.233, 0.3357, 0.7656], ["O", "1a", 0.3563, 0.773, 0.5235], ["O", "1a", 0.5166, 0.9645, 0.893], ["O", "1a", 0.6258, 0.9482, 0.2361], ["O", "1a", 0.7089, 0.3353, 0.1018], ["O", "1a", 0.7331, 0.3168, 0.7689], ["O", "1a", 0.8899, 0.6741, 0.6577]], "relaxed_in": "r²SCAN", "starting_structure": "a guess, made by putting other elements into another crystal's structure, and relaxing or resizing it with learned potentials"}, "ground_state": {"method": "r²SCAN", "program": "dft", "energy_above_hull_meV_per_atom": 5, "magnetic_order": "none"}, "notes_on_the_results": {"notes": ["The Born charges, as means over directions and each element's atoms, are 2.67 for Sr, 2.67 for As and −1.94 for O. A line's dipole needn't follow from the mean Born charges, since their principal values run from 1.64 to 4.11 for As and from −3.95 to −0.86 for O."]}, "run_times": {"this_property": ["r²SCAN DFPT Γ-point phonons, permittivity and Born charges with their ground state (19 atoms, 36 k-points, further k-points of its own for the field's response): 56 s on 16 vCPUs (AMD EPYC)."]}}